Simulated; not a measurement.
{"material": "amorphous Al₄₉Y₄₂Si₉ oxide", "family": "silicate, aluminate and oxynitride glasses", "design": {"Al": 49, "Mg": 0, "Sr": 0, "La": 0, "Y": 42, "Sc": 0, "Ta": 0, "Ti": 0, "nitrogen": 0}, "nominal_atomic_percent": {"Al": 19.25, "Y": 16.5, "Si": 3.54, "O": 60.71}, "method": "One small cell of this glass, which a learned potential quenched from the melt. r²SCAN in the DFT code relaxed the atoms without spin, in a cell whose volume the potential had set, and HSE06 was run on the result. A gap lies between a cell's highest filled and lowest empty levels at Γ, so tail and defect states count. The formation energy is from the elements' crystals and O₂ and N₂ molecules, with no correction. The quench is many orders of magnitude faster than any real melt's, and the glass has no hydrogen or pores, so a deposited film may be denser or lighter. This composition may crystallise or unmix when it is really melted.", "check_against_measurements": "None of these values has been checked against measurements.", "atoms_in_the_cell": {"Al": 15, "O": 48, "Si": 3, "Y": 13}, "shows_crystalline_order": false, "formation_energy_ev_per_atom": -3.388, "r2scan_gap_ev": 4.189, "hse06_gap_ev": 5.227, "relaxation": {"converged": true, "steps": 5, "energy_change_ev": -0.069, "largest_force_left_ev_per_angstrom": 0.058}, "structure_from_the_learned_potential": {"cubic_cell_side_angstrom": 10.062, "positions_angstrom": {"Al": [[8.456, 9.88, 3.207], [9.423, 3.389, 9.202], [6.923, 2.229, 0.211], [9.383, 2.374, 4.008], [6.767, 0.53, 5.365], [6.895, 5.118, 5.306], [9.507, 6.441, 0.119], [1.705, 9.194, 6.979], [4.102, 1.0, 6.425], [6.424, 0.049, 8.172], [7.173, 3.059, 7.464], [7.371, 8.397, 0.579], [4.586, 7.353, 0.718], [9.446, 4.843, 6.089], [0.229, 7.763, 4.496]], "O": [[6.013, 3.853, 6.352], [9.876, 6.83, 8.517], [1.908, 0.984, 1.132], [8.394, 9.518, 1.414], [9.452, 4.684, 0.289], [7.03, 1.369, 7.121], [10.033, 3.64, 2.76], [6.822, 2.923, 1.798], [4.426, 8.329, 3.714], [1.083, 0.143, 8.287], [8.763, 8.384, 4.055], [5.73, 8.579, 1.384], [7.508, 8.827, 8.9], [4.376, 0.576, 2.375], [5.031, 7.059, 9.15], [0.829, 2.276, 4.956], [4.943, 5.83, 1.485], [8.062, 5.905, 6.43], [4.026, 2.823, 0.54], [2.791, 2.835, 3.034], [6.058, 0.81, 9.787], [0.988, 2.765, 9.188], [8.886, 3.551, 7.512], [6.615, 9.831, 3.546], [3.635, 2.651, 6.977], [4.598, 0.002, 7.815], [1.493, 8.38, 3.357], [0.358, 8.555, 6.085], [6.551, 3.497, 9.054], [0.223, 6.039, 4.844], [8.496, 3.918, 4.847], [3.833, 4.341, 4.899], [1.094, 4.439, 6.606], [5.161, 1.327, 5.074], [8.197, 1.183, 4.587], [8.621, 1.982, 9.873], [2.531, 0.364, 5.952], [3.992, 5.187, 7.466], [6.647, 9.115, 6.467], [5.636, 6.386, 5.55], [2.706, 7.799, 7.266], [9.901, 0.92, 2.848], [3.067, 8.098, 1.174], [2.541, 5.145, 9.863], [2.385, 5.983, 2.811], [6.344, 4.795, 3.64], [0.604, 7.232, 1.15], [7.928, 6.742, 0.851]], "Si": [[5.27, 9.347, 2.833], [4.349, 4.04, 6.402], [1.896, 7.384, 2.086]], "Y": [[4.714, 4.704, 9.66], [3.839, 0.733, 0.123], [5.005, 2.689, 3.122], [1.851, 5.958, 8.049], [8.099, 4.672, 2.273], [8.529, 7.92, 7.046], [1.878, 3.477, 1.057], [1.295, 2.181, 7.086], [1.966, 0.754, 3.419], [1.615, 4.352, 4.251], [0.026, 0.427, 0.305], [4.858, 7.627, 7.091], [4.575, 6.172, 3.637]]}}, "structure_relaxed_by_dft": {"cubic_cell_side_angstrom": 10.062, "positions_angstrom": {"Al": [[8.46, 9.862, 3.202], [9.416, 3.401, 9.204], [6.934, 2.219, 0.213], [9.389, 2.365, 3.997], [6.776, 0.525, 5.366], [6.875, 5.127, 5.311], [9.473, 6.443, 0.098], [1.701, 9.186, 6.976], [4.115, 0.997, 6.432], [6.431, 0.053, 8.167], [7.168, 3.06, 7.47], [7.369, 8.417, 0.568], [4.583, 7.345, 0.726], [9.439, 4.854, 6.088], [0.223, 7.766, 4.471]], "O": [[6.011, 3.858, 6.357], [9.879, 6.838, 8.502], [1.915, 1.016, 1.133], [8.397, 9.528, 1.405], [9.438, 4.692, 0.293], [7.022, 1.376, 7.117], [10.036, 3.624, 2.751], [6.84, 2.915, 1.803], [4.435, 8.318, 3.724], [1.058, 0.142, 8.271], [8.742, 8.355, 4.045], [5.724, 8.586, 1.38], [7.511, 8.834, 8.889], [4.373, 0.566, 2.388], [5.042, 7.069, 9.16], [0.836, 2.268, 4.943], [4.962, 5.833, 1.499], [8.049, 5.911, 6.425], [4.058, 2.819, 0.581], [2.807, 2.842, 3.039], [6.061, 0.81, 9.785], [0.986, 2.792, 9.173], [8.877, 3.566, 7.514], [6.618, 9.838, 3.544], [3.651, 2.643, 6.997], [4.602, 10.048, 7.817], [1.465, 8.39, 3.316], [0.36, 8.575, 6.056], [6.551, 3.484, 9.058], [0.22, 6.049, 4.842], [8.505, 3.933, 4.827], [3.815, 4.34, 4.932], [1.089, 4.435, 6.599], [5.172, 1.329, 5.081], [8.216, 1.169, 4.594], [8.628, 1.986, 9.872], [2.537, 0.371, 5.962], [3.997, 5.183, 7.498], [6.645, 9.115, 6.458], [5.624, 6.394, 5.544], [2.708, 7.796, 7.265], [9.9, 0.906, 2.846], [3.053, 8.074, 1.15], [2.583, 5.147, 9.89], [2.376, 5.972, 2.799], [6.328, 4.764, 3.648], [0.591, 7.191, 1.137], [7.909, 6.759, 0.838]], "Si": [[5.272, 9.336, 2.84], [4.349, 4.042, 6.427], [1.882, 7.369, 2.07]], "Y": [[4.735, 4.712, 9.669], [3.863, 0.724, 0.166], [5.004, 2.695, 3.116], [1.853, 5.949, 8.073], [8.105, 4.684, 2.291], [8.537, 7.935, 7.019], [1.885, 3.481, 1.05], [1.297, 2.164, 7.083], [1.948, 0.768, 3.411], [1.596, 4.355, 4.259], [0.031, 0.433, 0.305], [4.861, 7.644, 7.096], [4.566, 6.162, 3.648]]}}, "run_times": ["a learned potential's quench at 7 K/ps in LAMMPS, 4 melts to a run, 4 runs (400 to 402 atoms): 2,863 to 3,077 s each on 4 vCPUs (AMD EPYC).", "a learned potential's quench of 6 small cells in LAMMPS (79 atoms): 157 s on 4 vCPUs (Intel Xeon).", "r²SCAN relaxation, 6 runs (79 to 81 atoms): 23 to 53 s each on 16 vCPUs (AMD EPYC, Intel Xeon).", "r²SCAN single point, 6 runs (79 to 81 atoms): 6 to 10 s each on 16 vCPUs (AMD EPYC, Intel Xeon).", "HSE06 single point, 6 runs (79 to 81 atoms): 14 to 29 s each on 16 vCPUs (AMD EPYC, Intel Xeon)."]}